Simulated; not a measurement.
{"formula": "FrSc5S8", "space_group": "C2/m", "property": "effective masses", "method": {"name": "r²SCAN without spin–orbit coupling or phonons, as the bare bands' conductivity masses, averaged over each edge's carriers at 300 K", "program": "The DFT code and BoltzTraP2 26.3.1", "known_error": "In our tests against HSE06 with spin–orbit coupling, r²SCAN's mean masses were 8% off for the electrons of 12 semiconductors and 13% off for the holes of nine, which were mostly too light."}, "notes": ["A carrier's mass is the harmonic mean over directions.", "The distance to the next band is the least at one k-point, among the states within 0.1 eV of the edge.", "Coordinates of k are in the reciprocal axes of the conventional cell.", "The remaining notes are on the crystal's structure and ground state.", "Nearly all the compounds of Fr from which the hull is built are copies of like elements' compounds, so a missing competing phase is likelier than usual.", "The gap in r²SCAN is typically 20 to 30% too narrow, by our tests."], "structure": {"cell": {"a": 19.185, "b": 3.752, "c": 9.375, "beta": 104.47}, "sites": [["Fr", "2a", 0, 0, 0], ["Sc", "2d", 0, 0.5, 0.5], ["Sc", "4i", 0.1577, 0, 0.4672], ["Sc", "4i", 0.2051, 0, 0.8414], ["S", "4i", 0.0779, 0, 0.6502], ["S", "4i", 0.2653, 0, 0.3462], ["S", "4i", 0.3297, 0, 0.0123], ["S", "4i", 0.4139, 0, 0.6723]], "relaxed_in": "r²SCAN", "starting_structure": "a guess, made by putting other elements into another crystal's structure, with its cell estimated from like compounds, by learned potentials and a fit to DFT's volumes"}, "values": {"electron_mass_mₑ": 1.3, "electron_masses_by_direction_mₑ": {"along b": 0.9, "at 2° from a": 1.1, "at 2° from the normal to the ab plane": 3.0}, "electron_density_of_states_mass_mₑ": 2.5, "effective_density_of_conduction_states_at_300_K_per_cm3": 9.8e+19, "conduction_bottom_at": "zone-boundary point k = (0.5, 0.5, −0.5)", "distance_to_the_next_conduction_band_eV": 0.29, "hole_mass_mₑ": 0.78, "hole_masses_by_direction_mₑ": {"at 4° from a": 0.41, "along b": 0.8, "at 4° from the normal to the ab plane": 6.7}, "hole_density_of_states_mass_mₑ": 1.4, "effective_density_of_valence_states_at_300_K_per_cm3": 4e+19, "valence_top_at": "zone-boundary point k = (0, 0, 0.5)", "distance_to_the_next_valence_band_eV": 0.0}, "ground_state": {"method": "r²SCAN", "program": "dft", "energy_above_hull_meV_per_atom": 0, "magnetic_order": "none"}, "run_times": {"this_property": ["r²SCAN single point with band energies, 6 runs (14 atoms, 36 k-points): from 11 s (bands at 165 k-points) to 38 s (bands at 320 k-points) on 16 vCPUs, summing to 2.2 min.", "BoltzTraP2, band interpolation and Boltzmann transport (14 atoms, 5 bands, 737 irreducible k-points): 25 s on 4 vCPUs (AMD EPYC).", "Together these used 37 vCPU-minutes."]}}